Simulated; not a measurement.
{"reaction": "Cu(dmap)2 + AlH(CH3)2 → CuH(dmap) + Al(dmap)(CH3)2", "what": "Exchange of ligands in the gas: dmap on Cu changes places with H on the Al of AlH(CH3)2.", "abbreviations": {"dmap": "1-dimethylamino-2-propoxide, C5H12NO"}, "about": "One reaction of two uncharged molecules in the gas. The first is a precursor for atomic layer or chemical vapour deposition, a fragment of one or the product of its earlier exchanges, and the other a co-reactant, etchant, by-product or radical that it may meet. Such reactions run where doses overlap, and are only analogues of those on a surface. The reaction was listed by rule, so the same pair may react faster in another way, and its molecules may never have been made. Each is taken as a monomer, though some, such as BH3 and many of Al's, dimerise. Formulas show which atoms are joined, and no multiple bonds.", "method": {"program": "PySCF 2.15.1, in Gaussian basis sets with density fitting. Elements beyond Kr have scalar-relativistic core potentials, and lighter ones no relativity.", "search": "The learned potential OrbMol-v2 searched each molecule's shapes, conformers and spins. It sought the path from random guesses with the bonds half made, and by drawing the free molecules together, and followed each saddle down on both sides. Isomers of one complex are taken to interconvert freely.", "structures": "The lowest few forms of each molecule and the lowest path's saddles were relaxed in ωB97X-D3(BJ), in def2-TZVP with def2-SVP on C and H. So were that path's intermediates, and the reactants' complex and the deepest one where the potential binds them by over 34 kJ/mol, in one whole spin. That functional also gave the harmonic vibrations (by finite differences), the dipoles, the Mayer bond orders and the Hirshfeld charges, whose free atoms are spherical, spin-restricted Hartree–Fock ones.", "energies": "Single points on those structures in def2-TZVPD, with no counterpoise correction. ωB97M-V is the main method, and each molecule has the spin that is lowest in it. Open shells are unrestricted, and so is a singlet saddle, pair's complex or molecule with a partly filled d shell, where ωB97X-D3(BJ) finds that lower. Those states were tested for stability only in that functional, from which the others start. The d⁰ molecules of Cr, Ru and Os were tested too, unless a doubt says otherwise, but are taken as open shells only where all four functionals prefer that by 8 kJ/mol or more, since exact exchange favours it. Other singlet molecules are restricted and untested. r²SCAN has no exact exchange, and usually puts barriers too low. Spin–orbit coupling is left out, but for the levels of free O, OH and halogen atoms, which are from separate first-order PBE0 runs in our DFT code.", "thermal_terms": "Ideal gases at 1 bar, of rigid rotors with unscaled harmonic vibrations, each in one conformer. The entropy of modes under about 100 cm⁻¹ is damped by Grimme's formula. All the methods share these terms.", "rates": "Transition-state theory from the free reactants over each saddle, with Eckart's tunnelling. That is in series with their meeting, as hard spheres 5 Å across, and with the products' parting, by detailed balance with such a meeting (or for a single product, with its falling apart at kT/h). They're forward rates, in the limit of high pressure, with any complex in a steady state. An error of 10 kJ/mol changes one eightfold at 300 °C. The shared entropies' error can be tenfold too, and isn't in the spread."}, "known_errors": ["Against measurements on small molecules, ωB97M-V missed three of our five marks. Its reaction enthalpies are off by 7 kJ/mol on average (8%) in 27 cases with no transition metal, which passed, and by 20 (24%) in 14 with one, which missed. Its 16 rates of abstraction are off threefold on average, which passed. Its 12 other rates are off twentyfold, and their changes between like cases by 106%, which missed. The worst are its only two of transition metals: Ti(NMe2)4 with NH3 is ten million times too slow, for no known reason, and Fe(CO)4 with H2, which changes spin, 20,000 times too fast. Its 20 activation energies are off by 7 kJ/mol (42%), which missed. In that order CCSD(T), which lacks that Ti case, is off by 6%, 16%, elevenfold, eightfold and 21%. Four more cases have no calculated rate. Nearly all the rates are of silanes and germanes, and none is of Mo, W, Ru, Rh or Ir, nor of an exchange between centres, a silylation, an addition to an oxo or a transfer of O.", "In 47 random cases with a rate, most of them small, a separate search from other random starts gave one over ten times higher in 1 (2%), by 300,000 times, and over ten times lower in 2.", "DFT refines only the potential's lowest saddle for a stage, unless that fails. "], "molecules": {"Cu(dmap)2": {"spin": "doublet", "reacting_bonds": ["Cu–O 1.88 Å, order 0.75; summed over that group's 2 donor atoms, 1.17"], "charges_e": ["Cu +0.57"], "dipole_D": 0.18, "symmetry_number": 2}, "AlH(CH3)2": {"spin": "singlet", "reacting_bonds": ["Al–H 1.59 Å, order 0.94"], "charges_e": ["Al +0.55"], "dipole_D": 0.75, "symmetry_number": 2}, "CuH(dmap)": {"spin": "doublet", "reacting_bonds": ["Cu–H 1.52 Å, order 0.94"], "charges_e": ["Cu +0.47"], "dipole_D": 4.64, "symmetry_number": 1}, "Al(dmap)(CH3)2": {"spin": "singlet", "reacting_bonds": ["Al–O 1.76 Å, order 0.96; summed over that group's 2 donor atoms, 1.43"], "charges_e": ["Al +0.46"], "dipole_D": 5.09, "symmetry_number": 1}}, "reaction_enthalpy_at_298_K_kJ_mol": {"ωB97M-V": -90.3, "PW6B95-D3(BJ)": -89.4, "PBE0-D3(BJ)": -88.6, "r²SCAN-D4": -87.2, "range": "3.1 kJ/mol, 3% of their mean size", "signs": "agree"}, "of_which_zero_point_kJ_mol": 5.6, "reaction_entropy_at_298_K_J_mol_K": 7.0, "ωB97M-V_reaction_free_energy_at_1_bar_kJ_mol": {"100 °C": -93.8, "200 °C": -95.9, "300 °C": -98.1, "400 °C": -100.6}, "paths": [{"whole_spin": "doublet", "tries": 192, "path": "The lowest found. A lower one may exist.", "stages": [{"no_barrier": "On the potential the free reactants can fall together into an intermediate with both the old and the new bonds with no barrier. ωB97X-D3(BJ) single points at 23 places on that approach, from +6 to -201 kJ/mol over those molecules in their lowest spins, show none over 4 kJ/mol, though one between two of them wouldn't show, and that functional and basis tend to bind more than ωB97M-V does."}, {"saddle_between": "an intermediate with both the old and the new bonds and the products' complex, by descents in DFT", "imaginary_mode_cm-1": "97i", "enthalpy_over_the_free_reactants_at_298_K_kJ_mol": {"ωB97M-V": -114.3, "PW6B95-D3(BJ)": -113.4, "PBE0-D3(BJ)": -109.0, "r²SCAN-D4": -112.5, "range": "5.3 kJ/mol, 5% of their mean size", "signs": "agree"}, "of_which_zero_point_kJ_mol": 7.6, "entropy_at_298_K_J_mol_K": -196.1, "parting": ["Cu–O 2.08 Å, order 0.29", "Al–H 2.89 Å, order 0.00"], "forming": ["Cu–H 1.55 Å, order 0.89", "Al–O 1.81 Å, order 0.68; summed over that group's 2 donor atoms, 1.15"], "charge_on_the_first_reactants_atoms_e": 0.2, "spin_on_them": 0.82, "structure_Å": "Cu 0.00 0.00 0.00; C -0.82 1.23 -3.50; H -0.92 0.93 -4.55; H -0.97 2.32 -3.43; H -1.61 0.73 -2.92; C 0.54 0.84 -2.95; H 0.66 -0.26 -3.05; O 0.66 1.18 -1.59; C 1.72 1.52 -3.73; H 1.35 2.15 -4.56; H 2.37 0.75 -4.16; N 2.55 2.35 -2.82; C 3.91 2.52 -3.33; H 4.50 3.09 -2.60; H 4.38 1.54 -3.47; H 3.91 3.07 -4.29; C 1.92 3.67 -2.59; H 0.92 3.52 -2.17; H 2.52 4.23 -1.86; H 1.86 4.23 -3.53; C -0.47 0.15 4.02; H 0.51 0.65 4.03; H -0.34 -0.87 4.41; H -1.16 0.69 4.69; C -1.01 0.08 2.59; H -2.01 -0.42 2.64; O -0.14 -0.63 1.77; C -1.22 1.49 2.04; H -0.30 2.07 2.19; H -2.05 2.02 2.55; N -1.46 1.45 0.58; C -2.77 0.85 0.27; H -2.81 -0.18 0.66; H -3.60 1.43 0.72; H -2.90 0.82 -0.82; C -1.37 2.78 0.00; H -2.12 3.47 0.44; H -0.37 3.19 0.18; H -1.52 2.72 -1.08; Al 2.39 1.21 -1.10; C 3.60 -0.27 -1.50; H 3.55 -1.01 -0.68; H 4.66 0.04 -1.58; H 3.35 -0.83 -2.42; C 2.61 2.29 0.52; H 3.66 2.60 0.68; H 1.99 3.20 0.54; H 2.33 1.68 1.40; H 0.84 -1.17 -0.57"}], "lowest_complexes_found": [{"what": "the products' complex", "enthalpy_over_the_free_reactants_at_298_K_kJ_mol": {"ωB97M-V": -260.5, "PW6B95-D3(BJ)": -257.6, "PBE0-D3(BJ)": -249.3, "r²SCAN-D4": -249.5, "range": "11.2 kJ/mol, 4% of their mean size", "signs": "agree"}, "entropy_at_298_K_J_mol_K": -203.6, "parting": ["Cu–O 1.96 Å, order 0.36", "Al–H 4.27 Å, order 0.00"], "forming": ["Cu–H 1.54 Å, order 0.97", "Al–O 1.85 Å, order 0.61; summed over that group's 2 donor atoms, 0.85"], "other_bonds_between_the_two": ["O–Al 1.91 Å, order 0.52"], "charge_on_the_first_reactants_atoms_e": 0.38, "spin_on_them": 0.86}, {"what": "an intermediate with both the old and the new bonds", "enthalpy_over_the_free_reactants_at_298_K_kJ_mol": {"ωB97M-V": -175.9, "PW6B95-D3(BJ)": -177.8, "PBE0-D3(BJ)": -178.2, "r²SCAN-D4": -180.0, "range": "4.1 kJ/mol, 2% of their mean size", "signs": "agree"}, "entropy_at_298_K_J_mol_K": -187.3, "parting": ["Cu–O 2.03 Å, order 0.36; summed over that group's 2 donor atoms, 0.69", "Al–H 1.71 Å, order 0.56"], "forming": ["Cu–H 1.75 Å, order 0.42", "Al–O 1.83 Å, order 0.65"], "other_bonds_between_the_two": ["Cu–Al 2.64 Å, order 0.26"], "charge_on_the_first_reactants_atoms_e": 0.23, "spin_on_them": 0.93}]}], "rates": {"°C": [100, 200, 300, 400], "log10_rate_constant_cm3_per_molecule_and_s": {"ωB97M-V": [-9.5, -9.4, -9.4, -9.4], "PW6B95-D3(BJ)": [-9.5, -9.4, -9.4, -9.4], "PBE0-D3(BJ)": [-9.5, -9.4, -9.4, -9.4], "r²SCAN-D4": [-9.5, -9.4, -9.4, -9.4], "range": [0.0, 0.0, 0.0, 0.0]}, "ωB97M-V_log10_chance_per_collision": [0.0, 0.0, 0.0, 0.0], "ωB97M-V_limited_at_300_°C_by": "the reactants' meeting, so this is only a ceiling, and the need to line up can make the real rate far lower", "ωB97M-V_tunnelling_factor_at_the_highest_saddle": [1.0, 1.0, 1.0, 1.0]}, "doubts": ["Some of these results are doubtful; see the notes after them."], "notes_on_the_results": {"doubts": ["Its highest saddle lies below the free reactants in electronic energy, where transition-state theory overstates the rate.", "At 100 °C and 1 bar a complex's free energy in ωB97M-V is 91 kJ/mol under both the free reactants' and the products'. So once collisions have cooled it the pair can be held there, and the products may come far more slowly than this rate, which counts only free reactants."]}, "run_times": ["search over shapes, conformers and spins, with the learned potential OrbMol-v2, 2 runs (28 to 39 atoms): 110 to 197 s each on 16 vCPUs (AMD EPYC).", "ωB97X-D3(BJ) relaxations and vibrations, and single points in four functionals, in PySCF (39 atoms): 6,426 s on 32 vCPUs (AMD EPYC).", "search over shapes, conformers and spins, with the learned potential OrbMol-v2, 2 runs (10 to 21 atoms): 15 to 55 s each on 4 vCPUs (AMD EPYC).", "ωB97X-D3(BJ) relaxations and vibrations, and single points in four functionals, in PySCF (10 atoms): 106 s on 4 vCPUs (AMD EPYC).", "ωB97X-D3(BJ) relaxations and vibrations, and single points in four functionals, in PySCF, 2 runs (21 to 28 atoms): 2,489 to 2,581 s each on 8 vCPUs (AMD EPYC, Intel Xeon).", "search for a reaction's path, with the learned potential OrbMol-v2 (49 atoms): 2,515 s on 16 vCPUs (Intel Xeon).", "ωB97X-D3(BJ) single points along a path, in PySCF (49 atoms): 5,740 s on 32 vCPUs (AMD EPYC).", "ωB97X-D3(BJ) saddle search and vibrations, and single points in four functionals, in PySCF (49 atoms): 46,203 s on 32 vCPUs (AMD EPYC).", "ωB97X-D3(BJ) relaxation of a complex, its vibrations, and single points in four functionals, in PySCF, 3 runs (49 atoms): 21,826 to 28,276 s each on 32 vCPUs (AMD EPYC).", "search for a reaction's path, with the learned potential OrbMol-v2 (49 atoms): 4,226 s on 32 vCPUs (AMD EPYC)."]}